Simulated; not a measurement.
{"formula": "ZnAu2O4", "space_group": "I4_1/amd", "property": "lattice thermal conductivity", "of": {"temperature_K": 600}, "method": {"name": "the phonons' Boltzmann equation with three-phonon, four-phonon and isotope scattering, and wave-like tunnelling between branches, on forces from r²SCAN", "program": "The DFT code, phono3py 4.13 and FourPhonon 1.3, with our own scripts for the force constants", "known_error": "In our test of r²SCAN near 300 K on 44 crystals that are bonded in three dimensions, it lay typically 13% above single crystals' measured values and 50% above polycrystals', and one in ten was off by a factor of 2."}, "notes": ["The crystal is taken as perfectly ordered, and any mixing of its elements on one kind of site, as in a solid solution, would usually lower the conductivity, and greatly if their masses differ widely.", "The conductivity is a mean over directions, for the perfect lattice as it is at 0 K, whether or not that survives to this temperature.", "The force constants were fitted to the forces in 72 randomly displaced supercells, with Born charges found by perturbation theory with r²SCAN.", "The strongest bonds set the cubic forces' share, which says little of a loosely held atom.", "The carriers' medians are weighted by the heat that each mode carries, and that of the free path needn't be the product of the other two. These medians follow whichever modes still carry the heat, so more scattering can raise them.", "The carriers' speed along a direction is only its part that way, and the figures that name no direction are of the mean.", "Branches are counted from the lowest at each wavevector.", "The phonons' mesh has 810 wavevectors, and a listed mode's share of the heat is that of all its equivalent wavevectors together. The modes nearest Γ also stand for the longer waves that the mesh misses, so their shares, and those of the lowest frequencies, depend on the mesh. The four-phonon rates are sampled at random, so the lifetime and share of a mode that is scattered mostly that way can be far off.", "Tunnelling between branches is in the conductivity, and is left out of the shares of the heat and of the medians.", "Wavevectors q are in the reciprocal axes of the conventional cell.", "The values leave out spin–orbit coupling.", "The remaining notes are on the crystal's structure and ground state.", "The gap of an oxide of Zn, Cd, In or tetravalent Sn in r²SCAN is often half the real one."], "caution": "Some of these results are doubtful; see the notes after them.", "structure": {"origin_choice": 2, "cell": {"a": 5.85, "c": 11.588}, "sites": [["Zn", "4a", 0, 0.75, 0.125], ["Au", "8d", 0, 0, 0.5], ["O", "16h", 0, 0.0238, 0.221]], "relaxed_in": "r²SCAN", "starting_structure": "a guess, made by putting other elements into another crystal's structure, and relaxing or resizing it with learned potentials"}, "values": {"conductivity_W_per_m_K": 4.4, "conductivity_by_axis_W_per_m_K": {"a": 6.2, "b": 6.2, "c": 0.93}, "isotopically_pure_conductivity_W_per_m_K": 4.4, "conductivity_in_100_nm_grains_W_per_m_K": 3.7, "conductivity_by_axis_within_one_100_nm_grain_W_per_m_K": {"a": 5.2, "b": 5.2, "c": 0.72}, "frequency_below_which_heat_is_carried_in_100_nm_grains_cm-1": {"50%": 70, "90%": 207}, "percent_of_heat_by_the_lowest_three_branches_in_100_nm_grains": 42, "lattice_thermal_diffusivity_mm2_per_s": 1.6, "isochoric_heat_capacity_MJ_per_m3_K": 2.72, "heat_carriers": {"median_free_path_nm": 13, "median_speed_km_per_s": 2.4, "median_lifetime_ps": 5.8, "percent_of_heat_capacity_that_carries_half_the_heat": 2.7}, "heat_carriers_along_the_best_direction": {"median_speed_km_per_s": 2.0, "median_lifetime_ps": 5.7, "percent_of_heat_capacity_that_carries_half_the_heat": 1.5}, "heat_carriers_along_the_worst_direction": {"median_speed_km_per_s": 1.1, "median_lifetime_ps": 11, "percent_of_heat_capacity_that_carries_half_the_heat": 0.4}, "frequency_below_which_heat_is_carried_cm-1": {"50%": 59, "90%": 177}, "percent_of_heat_by_frequency_cm-1": {"0 to 50": 45, "50 to 100": 30, "100 to 150": 14, "150 to 200": 3, "200 to 250": 4, "250 to 300": 3, "over 300": 2}, "percent_of_heat_by_branch": {"1": 9, "2": 27, "3": 13, "4": 4, "5": 11, "6": 7, "7 to 42": 28}, "modes_that_carry_the_most_heat": [{"branch": 2, "at": "q = (1/9, 0, 0)", "equivalent_wavevectors": 4, "frequency_cm-1": 13, "speed_km_per_s": 2.0, "lifetime_ps": 180, "percent_of_heat": 3.9}, {"branch": 3, "at": "q = (1/9, 0, 1/5)", "equivalent_wavevectors": 8, "frequency_cm-1": 35, "speed_km_per_s": 4.6, "lifetime_ps": 13, "percent_of_heat": 2.2}, {"branch": 3, "at": "q = (1/9, 0, 0)", "equivalent_wavevectors": 4, "frequency_cm-1": 33, "speed_km_per_s": 4.8, "lifetime_ps": 17, "percent_of_heat": 2.0}, {"branch": 2, "at": "q = (2/9, 1/9, 1/5)", "equivalent_wavevectors": 16, "frequency_cm-1": 36, "speed_km_per_s": 2.7, "lifetime_ps": 19, "percent_of_heat": 1.7}, {"branch": 3, "at": "q = (1/9, 1/9, 1/5)", "equivalent_wavevectors": 8, "frequency_cm-1": 44, "speed_km_per_s": 4.2, "lifetime_ps": 9.7, "percent_of_heat": 1.3}, {"branch": 2, "at": "q = (1/9, 0, 1/5)", "equivalent_wavevectors": 8, "frequency_cm-1": 15, "speed_km_per_s": 1.8, "lifetime_ps": 46, "percent_of_heat": 1.3}, {"branch": 2, "at": "q = (1/9, 1/9, 1/5)", "equivalent_wavevectors": 8, "frequency_cm-1": 26, "speed_km_per_s": 2.6, "lifetime_ps": 25, "percent_of_heat": 1.2}, {"branch": 2, "at": "q = (1/3, 1/9, 4/5)", "equivalent_wavevectors": 16, "frequency_cm-1": 49, "speed_km_per_s": 3.3, "lifetime_ps": 9.1, "percent_of_heat": 1.2}], "heat_capacity_weighted_anharmonic_linewidth_percent_of_frequency": 4.0, "cubic_forces_at_classical_thermal_displacements_percent_of_harmonic": 22, "four_phonon_percent_of_heat_carrying_phonons_scattering": 21, "tunnelling_percent_of_conductivity": 12}, "ground_state": {"method": "r²SCAN", "program": "dft", "energy_above_hull_meV_per_atom": 91, "magnetic_order": "none"}, "notes_on_the_results": {"notes": ["The conductivity would be 27% higher without four-phonon scattering, and unchanged in the relaxation-time approximation.", "Our own correction for the longest sound waves, which phono3py's mesh samples poorly, gives 6% of the conductivity.", "The grains' walls are taken to scatter every phonon. The conductivity in grains includes 0.53 W/(m K) of tunnelling, which was calculated again with the walls' scattering added to the modes' widths. The values by axis within one grain include tunnelling.", "Tunnelling isn't calculated again for the mean values without four-phonon scattering and with one isotope of each element, but is held at 0.52 W/(m K).", "By the fitted force constants, the lowest optical mode at Γ is 55 cm⁻¹, moving the atoms mostly perpendicular to c, with 82% of its kinetic energy on Au and 10% on O; and the lowest mode of the waves that double the cell, at the zone-boundary point q = (0, 0, 1), is 32 cm⁻¹, moving the atoms mostly perpendicular to c, with 81% of its kinetic energy on Au and 17% on O. Under 40 cm⁻¹ the fit can be off by tens of cm⁻¹, and can hide a weak instability. A mode can be low because its atoms are heavy, so these shares needn't show which atom is held most loosely.", "A separate calculation of its harmonic spectrum, by frozen waves, found no imaginary mode at its own wavevectors.", "The remaining notes are on the crystal's structure and ground state.", "The crystal lies 91 meV per atom above another structure of this formula, one from our own calculations in space group C2/m."]}, "run_times": {"this_property": ["Drawing of randomly displaced supercells: 2 s on 4 vCPUs (AMD EPYC).", "r²SCAN single point, 72 runs: from 6 s (42 atoms, 12 k-points) to 59 s (70 atoms, 12 k-points) on 16 vCPUs, summing to 27 min.", "r²SCAN single point, 4 runs (42 atoms, 9 k-points): 26 to 30 s each on 4 vCPUs (Intel Xeon), summing to 1.9 min.", "r²SCAN DFPT permittivity and Born charges with their ground state (14 atoms, 75 k-points, further k-points of its own for the field's response): 13 s on 16 vCPUs (Intel Xeon).", "phono3py and FourPhonon, phonon Boltzmann transport with three-phonon scattering and randomly sampled four-phonon processes, after a fit of force constants to given forces (14 atoms, 810 three-phonon q-points): 3.0 min on 16 vCPUs (AMD EPYC).", "Together these used 8.2 vCPU-hours."]}}